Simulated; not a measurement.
{"material": "Pnma NiSi(001) on P2/c ScTaO₄(010)", "family": "metals on semiconductors and insulators", "design": {"substrate": "ScTaO4", "film": "NiSi", "fit": 1}, "method": "One abrupt interface between two stoichiometric slabs in vacuum, at 0 K, with the film strained to the substrate. Indices are on the axes of each space group's standard setting. Each crystal was relaxed beforehand in r²SCAN+rVV10 in VASP. The learned potential PET-MAD ranked its faces and endings, and with D3 chose the arrangement, and but for magnetic metals and some other magnets set the film's thinning and inner displacements and each slab's far face, which DFT holds as they are. r²SCAN+rVV10 in our DFT code (PAW, 480 eV, dipole correction) relaxed up to 6 Å on each side of the interface, and the same atoms of each slab alone, for up to three pairs of endings. The values are those of the pair with the highest work of separation less the cost of its two cuts, which is the potential's less what the bare slabs gain in DFT. Band edges are those of the unstrained bulk crystals in HSE06, plus any spin–orbit shift from r²SCAN in VASP, lined up by the atoms' potentials in each slab's middle, and followed to the interface along any field there.", "check_against_measurements": {"summary": "The barriers were compared with published measurements on 249 pairs, whatever face was measured and with a pair's two barriers related by its measured gap, and were 0.45 eV off for electrons and 0.53 for holes (root mean square), with the largest misses on wide gaps. Their differences between two substrates under one metal beat predicting none, though for electrons only narrowly without the gaps of over 5 eV, but those between two metals on one substrate didn't: they were 0.44 eV off against 0.38, though 70% of those measured at 0.2 eV or more had the right sign. The works were compared with those of 62 pairs, mostly from liquid drops on ceramics or glass and then raised by 28% (the median by which the solid metals' calculated surface energies exceed their liquids' measured surface tensions), and were 0.76 J/m² too high on average, most of all on nitrides, SiC and diamond, and their differences were worse than predicting none (1.04 against 0.54 J/m²). The dipole is unchecked. Where two metals' barriers were calculated to differ by 0.65 eV or more, the measured difference was typically a third of that, so a ranking of metals is the calculation's, and may not hold in real contacts. The 25 electron barriers that were calculated at 0.6 eV or less, with 1.5 eV or more for holes, were 0.5 eV too low on average. About a fifth of the library was added after this comparison: most of its magnets, ordered alloys and semimetals, every crystal of over 24 atoms, and those with Pr, Nd or a noble gas. Eleven electron barriers with those metals, seven of them Cr's, were then 0.77 eV off, or 0.43 without Cr on BN, which was 2.2 eV too low. Three more were stopped unfinished.", "properties": {"electron barrier": {"bar": "missed, with an error in a change of substrate of 0.63 eV, against a bar of 0.40 and 1.31 for predicting no change", "least_change_taken_as_resolved": "0.65 eV"}, "hole barrier": {"bar": "missed, with an error in a change of substrate of 0.80 eV, against a bar of 0.40 and 1.71 for predicting no change", "least_change_taken_as_resolved": "0.8 eV"}}, "failed": {"a barrier's change between two metals on one substrate": "an error of 0.44 eV, against a bar of 0.40 and 0.38 for predicting no change", "work of separation": "an error in a change of 1.04 J/m², against a bar of 0.45 and 0.54 for predicting no change"}}, "known_limit": "Against measurements of liquid metals on crystals with a gap, this method's works of separation did worse than predicting no change. They are those of ideal, clean faces, and can be many times the measured ones, above all on diamond, SiC and nitrides.", "warnings": ["Nothing tests how far the two crystals would react in time, or whether this interface could be grown. Other faces, endings or oxygen contents can give very different values."], "substrate": {"formula": "ScTaO4", "space_group": "P2/c", "lattice_lengths_A": [4.803, 5.675, 5.108], "face": "(010)", "cells_in_the_ending": 1, "outer_planes_before_relaxing": "O₂, Sc at 0.4 Å, Ta at 1.2 Å, O₂ at 1.6 Å", "on_the_relaxed_bare_face": "each element's outermost atom lies at a depth of 0.0 Å for O, 0.6 Å for Sc and 1.1 Å for Ta", "hse06_gap_eV": 5.79, "r2scan_rvv10_gap_without_spin_orbit_coupling_eV": 4.66, "spin_orbit_coupling_included": true, "bare_ionisation_energy_eV": 8.11, "bare_electron_affinity_eV": 2.31}, "film": {"formula": "NiSi", "space_group": "Pnma", "lattice_lengths_A": [5.109, 3.329, 5.567], "face": "(001)", "cells_in_the_ending": 1, "outer_planes_before_relaxing": "Si, Ni at 0.6 Å, Ni at 1.3 Å, Si at 1.9 Å", "on_the_relaxed_bare_face": "each element's outermost atom lies at a depth of 0.0 Å for Si and 1.0 Å for Ni", "note": "The lattice lengths are the unstrained crystal's, and the bare levels the strained film's.", "bare_work_function_eV": 4.79}, "fit": "3 cells of NiSi(001) on 2 of ScTaO₄(010), with [100] along [001], in 49.1 Å² and 156 atoms; the film is strained by +0.4% and −4.2% in the plane and +2.7% along its normal", "values": {"electron_barrier_eV": 0.61, "hole_barrier_eV": 5.19, "work_of_separation_J_per_m2": 1.18, "shortest_distance_across_A": 1.78, "interface_dipole_eV": 1.87}, "standard_errors": {}, "definitions": {"electron_barrier_eV": "The substrate's conduction edge less the Fermi level.", "hole_barrier_eV": "The Fermi level less the substrate's valence edge.", "work_of_separation_J_per_m2": "The energy to part the interface into two relaxed slabs, with the film still strained.", "shortest_distance_across_A": "The shortest distance between an atom of the substrate and one of the film.", "interface_dipole_eV": "How far joining raises the film's levels against the substrate's, from where a common vacuum level puts them."}, "search": ["the learned potential PET-MAD, with D3's dispersion, relaxed 32 placings, and has a work of separation of 1.46 J/m² for this one", "ScTaO₄ ends, before relaxing and in one cell of its face, in O₂, Sc at 0.4 Å, Ta at 1.2 Å, O₂ at 1.6 Å", "NiSi ends, before relaxing and in one cell of its face, in Si, Ni at 0.6 Å, Ni at 1.3 Å, Si at 1.9 Å"], "other_endings": [], "bonding": "shortest distance across 1.78 Å (Si–O, the film's atom first); contacts within 1.17 times their covalent radii and 0.7 Å of both atoms' shortest: Si–O 6.1 per nm² at 1.78–1.81 Å, Ni–Sc 4.1 per nm² at 2.62–2.75 Å", "structure": {"cell_A": [[0.13, 5.107, 0.0], [-9.607, 0.0, 0.0], [0.0, 0.0, 50.4]], "symbols": "O O Sc Ta O O O O Ta Sc O O O O Sc Ta O O O O Ta Sc O O O O Sc Ta O O O O Ta Sc O O O O Sc Ta O O O O Ta Sc O O O O Sc Ta O O O O Ta Sc O O O O Sc Ta O O O O Ta Sc O O O O Sc Ta O O O O Ta Sc O O O O Sc Ta O O O O Ta Sc O O Si Ni Ni Si Si Ni Ni Si Si Ni Ni Si Si Ni Ni Si Si Ni Ni Si Si Ni Ni Si Si Ni Ni Si Si Ni Ni Si Si Ni Ni Si Si Ni Ni Si Si Ni Ni Si Si Ni Ni Si Si Ni Ni Si Si Ni Ni Si Si Ni Ni Si", "substrate_atoms": 96, "positions_from_the_learned_potential_A": [[-3.51, 2.29, 7.05], [-1.24, 0.28, 7.05], [0.09, 3.84, 7.66], [-2.38, 1.28, 8.13], [-3.36, 4.84, 8.67], [-1.26, 2.83, 8.67], [-1.33, 0.29, 9.82], [-3.41, 2.27, 9.82], [-2.3, 3.83, 10.28], [-9.57, 1.28, 11.04], [-1.06, 3.02, 11.43], [-3.55, 4.64, 11.44], [-3.62, 2.07, 12.71], [-1.12, 0.48, 12.71], [0.1, 3.83, 13.07], [-2.37, 1.28, 13.89], [-3.33, 4.78, 14.3], [-1.28, 2.88, 14.3], [-1.35, 0.33, 15.5], [-3.39, 2.23, 15.5], [-2.3, 3.83, 15.91], [0.03, 1.28, 16.73], [-1.06, 3.04, 17.09], [-3.55, 4.62, 17.09], [-3.62, 2.07, 18.39], [-1.12, 0.48, 18.39], [0.1, 3.83, 18.74], [-2.37, 1.28, 19.57], [-3.33, 4.78, 19.98], [-1.28, 2.88, 19.98], [-1.35, 0.33, 21.17], [-3.39, 2.23, 21.17], [-2.3, 3.83, 21.58], [0.03, 1.28, 22.41], [-1.06, 3.04, 22.76], [-3.55, 4.62, 22.76], [-3.65, 2.06, 24.07], [-1.14, 0.47, 24.03], [0.09, 3.84, 24.34], [-2.39, 1.23, 25.2], [-3.36, 4.76, 25.62], [-1.3, 2.86, 25.55], [-1.3, 0.31, 26.76], [-3.44, 2.21, 26.9], [-2.25, 3.75, 27.13], [-0.08, 1.26, 28.08], [-1.09, 2.94, 28.28], [-3.23, 4.8, 28.42], [-8.31, 2.29, 7.05], [-6.05, 0.28, 7.05], [-4.71, 3.84, 7.66], [-7.18, 1.28, 8.13], [-8.17, 4.84, 8.67], [-6.06, 2.83, 8.67], [-6.14, 0.29, 9.82], [-8.22, 2.27, 9.82], [-7.11, 3.83, 10.28], [-4.77, 1.28, 11.04], [-5.86, 3.02, 11.43], [-8.35, 4.64, 11.44], [-8.42, 2.07, 12.71], [-5.93, 0.48, 12.71], [-4.71, 3.83, 13.07], [-7.17, 1.28, 13.89], [-8.13, 4.78, 14.3], [-6.08, 2.88, 14.3], [-6.15, 0.33, 15.5], [-8.2, 2.23, 15.5], [-7.11, 3.83, 15.91], [-4.77, 1.28, 16.73], [-5.86, 3.04, 17.09], [-8.35, 4.62, 17.09], [-8.42, 2.07, 18.39], [-5.93, 0.48, 18.39], [-4.71, 3.83, 18.74], [-7.17, 1.28, 19.57], [-8.13, 4.78, 19.98], [-6.08, 2.88, 19.98], [-6.15, 0.33, 21.17], [-8.2, 2.23, 21.17], [-7.11, 3.83, 21.58], [-4.77, 1.28, 22.41], [-5.86, 3.04, 22.76], [-8.35, 4.62, 22.76], [-8.41, 2.08, 24.14], [-5.93, 0.48, 24.13], [-4.7, 3.82, 24.36], [-7.15, 1.29, 25.29], [-8.11, 4.78, 25.69], [-6.06, 2.9, 25.73], [-6.16, 0.4, 27.0], [-8.15, 2.18, 26.98], [-7.14, 3.84, 27.2], [-4.8, 1.34, 28.22], [-5.9, 3.29, 28.63], [-8.45, 4.51, 28.45], [-9.1, 1.94, 43.35], [-7.47, 3.46, 42.78], [-7.53, 0.95, 42.11], [-9.04, 4.48, 41.54], [-7.49, 2.62, 40.63], [-9.14, 1.03, 39.96], [-9.07, 3.59, 39.32], [-7.55, 0.08, 38.64], [-9.11, 1.93, 37.79], [-7.47, 3.52, 37.14], [-7.53, 0.97, 36.46], [-9.05, 4.48, 35.8], [-7.52, 2.62, 34.92], [-9.22, 1.03, 34.27], [-9.14, 3.57, 33.61], [-7.57, 0.09, 33.05], [-9.09, 1.95, 31.99], [-7.5, 3.53, 31.56], [-7.34, 0.88, 30.9], [-8.87, 4.53, 30.15], [-2.69, 1.94, 43.35], [-1.06, 3.46, 42.78], [-1.12, 0.95, 42.11], [-2.64, 4.48, 41.54], [-1.09, 2.62, 40.63], [-2.73, 1.03, 39.96], [-2.67, 3.59, 39.32], [-1.15, 0.08, 38.64], [-2.71, 1.93, 37.79], [-1.06, 3.52, 37.14], [-1.13, 0.97, 36.46], [-2.64, 4.48, 35.8], [-1.1, 2.64, 34.96], [-2.67, 1.02, 34.24], [-2.62, 3.55, 33.58], [-1.16, 0.04, 32.84], [-2.7, 1.85, 31.88], [-1.15, 3.5, 31.26], [-0.98, 0.85, 30.7], [-2.74, 4.89, 30.1], [-5.9, 1.94, 43.35], [-4.26, 3.46, 42.78], [-4.33, 0.95, 42.11], [-5.84, 4.48, 41.54], [-4.29, 2.62, 40.63], [-5.93, 1.03, 39.96], [-5.87, 3.59, 39.32], [-4.35, 0.08, 38.64], [-5.91, 1.93, 37.79], [-4.26, 3.52, 37.14], [-4.33, 0.97, 36.46], [-5.84, 4.48, 35.8], [-4.24, 2.62, 34.93], [-5.91, 1.06, 34.33], [-5.84, 3.62, 33.67], [-4.33, 0.07, 32.98], [-5.88, 2.05, 32.14], [-4.12, 3.52, 31.44], [-4.65, 0.85, 30.8], [-5.84, 4.17, 30.18]], "relaxed_positions_A": [[-3.51, 2.29, 7.05], [-1.24, 0.28, 7.05], [0.09, 3.84, 7.66], [-2.38, 1.28, 8.13], [-3.36, 4.84, 8.67], [-1.26, 2.83, 8.67], [-1.33, 0.29, 9.82], [-3.41, 2.27, 9.82], [-2.3, 3.83, 10.28], [-9.57, 1.28, 11.04], [-1.06, 3.02, 11.43], [-3.55, 4.64, 11.44], [-3.62, 2.07, 12.71], [-1.12, 0.48, 12.71], [0.1, 3.83, 13.07], [-2.37, 1.28, 13.89], [-3.33, 4.78, 14.3], [-1.28, 2.88, 14.3], [-1.35, 0.33, 15.5], [-3.39, 2.23, 15.5], [-2.3, 3.83, 15.91], [0.03, 1.28, 16.73], [-1.06, 3.04, 17.09], [-3.55, 4.62, 17.09], [-3.62, 2.07, 18.39], [-1.12, 0.48, 18.39], [0.1, 3.83, 18.74], [-2.37, 1.28, 19.57], [-3.33, 4.78, 19.98], [-1.28, 2.88, 19.98], [-1.35, 0.33, 21.17], [-3.39, 2.23, 21.17], [-2.3, 3.83, 21.58], [0.03, 1.28, 22.41], [-1.06, 3.04, 22.76], [-3.55, 4.62, 22.76], [-3.64, 2.07, 24.05], [-1.14, 0.47, 24.01], [0.1, 3.85, 24.39], [-2.39, 1.24, 25.21], [-3.34, 4.76, 25.59], [-1.29, 2.86, 25.52], [-1.28, 0.31, 26.75], [-3.4, 2.19, 26.86], [-2.22, 3.76, 27.12], [-0.08, 1.24, 28.12], [-1.06, 2.95, 28.27], [-3.28, 4.74, 28.38], [-8.31, 2.29, 7.05], [-6.05, 0.28, 7.05], [-4.71, 3.84, 7.66], [-7.18, 1.28, 8.13], [-8.17, 4.84, 8.67], [-6.06, 2.83, 8.67], [-6.14, 0.29, 9.82], [-8.22, 2.27, 9.82], [-7.11, 3.83, 10.28], [-4.77, 1.28, 11.04], [-5.86, 3.02, 11.43], [-8.35, 4.64, 11.44], [-8.42, 2.07, 12.71], [-5.93, 0.48, 12.71], [-4.71, 3.83, 13.07], [-7.17, 1.28, 13.89], [-8.13, 4.78, 14.3], [-6.08, 2.88, 14.3], [-6.15, 0.33, 15.5], [-8.2, 2.23, 15.5], [-7.11, 3.83, 15.91], [-4.77, 1.28, 16.73], [-5.86, 3.04, 17.09], [-8.35, 4.62, 17.09], [-8.42, 2.07, 18.39], [-5.93, 0.48, 18.39], [-4.71, 3.83, 18.74], [-7.17, 1.28, 19.57], [-8.13, 4.78, 19.98], [-6.08, 2.88, 19.98], [-6.15, 0.33, 21.17], [-8.2, 2.23, 21.17], [-7.11, 3.83, 21.58], [-4.77, 1.28, 22.41], [-5.86, 3.04, 22.76], [-8.35, 4.62, 22.76], [-8.4, 2.07, 24.12], [-5.93, 0.49, 24.11], [-4.71, 3.82, 24.41], [-7.16, 1.29, 25.3], [-8.11, 4.77, 25.68], [-6.06, 2.9, 25.72], [-6.15, 0.38, 26.97], [-8.16, 2.18, 26.96], [-7.13, 3.84, 27.24], [-4.78, 1.35, 28.23], [-5.9, 3.29, 28.64], [-8.44, 4.49, 28.49], [-9.09, 1.92, 43.39], [-7.46, 3.44, 42.81], [-7.52, 0.93, 42.14], [-9.04, 4.46, 41.58], [-7.49, 2.6, 40.66], [-9.13, 1.0, 40.0], [-9.07, 3.57, 39.35], [-7.55, 0.06, 38.68], [-9.11, 1.9, 37.83], [-7.46, 3.5, 37.17], [-7.53, 0.95, 36.49], [-9.04, 4.46, 35.83], [-7.51, 2.6, 34.94], [-9.22, 1.0, 34.29], [-9.11, 3.55, 33.63], [-7.57, 0.07, 33.06], [-9.09, 1.94, 31.97], [-7.46, 3.5, 31.58], [-7.33, 0.86, 30.92], [-8.9, 4.47, 30.21], [-2.69, 1.92, 43.39], [-1.06, 3.44, 42.81], [-1.12, 0.93, 42.14], [-2.63, 4.46, 41.58], [-1.08, 2.6, 40.66], [-2.73, 1.0, 40.0], [-2.66, 3.57, 39.35], [-1.14, 0.06, 38.68], [-2.7, 1.9, 37.83], [-1.06, 3.5, 37.17], [-1.12, 0.95, 36.49], [-2.64, 4.46, 35.83], [-1.09, 2.63, 34.98], [-2.66, 0.99, 34.24], [-2.62, 3.54, 33.6], [-1.14, 0.02, 32.84], [-2.69, 1.83, 31.87], [-1.19, 3.5, 31.26], [-0.98, 0.85, 30.68], [-2.74, 4.92, 30.06], [-5.89, 1.92, 43.39], [-4.26, 3.44, 42.81], [-4.32, 0.93, 42.14], [-5.84, 4.46, 41.58], [-4.28, 2.6, 40.66], [-5.93, 1.0, 40.0], [-5.86, 3.57, 39.35], [-4.35, 0.06, 38.68], [-5.9, 1.9, 37.83], [-4.26, 3.5, 37.17], [-4.32, 0.95, 36.49], [-5.84, 4.46, 35.83], [-4.22, 2.6, 34.96], [-5.9, 1.04, 34.36], [-5.82, 3.6, 33.7], [-4.33, 0.07, 32.97], [-5.86, 2.02, 32.16], [-4.07, 3.52, 31.43], [-4.63, 0.87, 30.79], [-5.81, 4.17, 30.21]], "largest_force_eV_per_A": 0.04}, "run_times": ["structure search with the learned potential PET-MAD and D3 (156 atoms): 303 s on 16 vCPUs (AMD EPYC).", "r²SCAN+rVV10 potentials and edges of a bulk crystal in our DFT code (12 atoms): 5 s on 16 vCPUs (AMD EPYC).", "HSE06 band edges of a bulk crystal in our DFT code (12 atoms): 11 s on 16 vCPUs (AMD EPYC).", "r²SCAN+rVV10 relaxation of a slab in our DFT code, 3 runs (60 to 156 atoms): 61 to 603 s each on 16 vCPUs (AMD EPYC, Intel Xeon).", "r²SCAN+rVV10 single point of a slab in our DFT code, 3 runs (60 to 156 atoms): 43 to 876 s each on 16 vCPUs (AMD EPYC, Intel Xeon)."]}